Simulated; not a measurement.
{"property": "how strain changes a point defect's energies", "host": "4H-SiC", "formula": "SiC", "defect": "O on a site of C paired with an interstitial F", "symbol": "O_C–F_i", "method": "Plane-wave PAW DFT, in a supercell of 400 sites with one k-point at Γ, Gaussian smearing of 0.01 eV and no symmetry, at 0 K and without vibrations, dispersion or spin–orbit coupling. Each charge starts from its own lowest site, structure and spin, which a search of many sites, rebonded shapes and random moves had found in r²SCAN and HSE06, without strain and with an older build. HSE06 relaxed the atoms to 0.005 eV/Å without strain, and to 0.01 at each strain of the series. DD-r²SCAN and r²SCAN each moved the atoms again, without strain. Each method has its own lattice and elastic constants, and its cutoff's middle is 510 eV in HSE06, 570 eV in DD-r²SCAN and 570 eV in r²SCAN. DD-r²SCAN is a dielectric-dependent global hybrid on r²SCAN, whose 15.1% of exact exchange is the inverse of r²SCAN's optical permittivity. G₀W₀ gives only the slope of the host's gap, on r²SCAN's orbitals and lattice and among 6×6×2 k-points. Each relaxed cell was searched for lower electronic states, with an open shell's net spin held. A strained one starts from the unstrained structure and magnetic order, so another form may come lower under strain. Dipoles come from the stress less the perfect supercell's, averaged over the defect's own symmetry. Charged formation energies have Kumagai and Oba's correction, with r²SCAN's static permittivity and its slope in the strain. Their dipoles take the band edge's own slope, in place of the program's estimated offset.", "known_error": "Against measurements, and as a share of their mean size, HSE06 missed the volumes of 12 dopants in Si, Ge, GaAs and diamond by 20% on average, the pressure shifts of 16 levels in Si, Ge, GaAs and InP by 19%, and the traceless dipoles of 6 defects in Si and diamond by 26%, with every clear sign right. Most of those levels' shifts are largely the band's own. No other host was checked, and so no oxide or nitride.", "definitions": "Strain and stress are positive in tension. The conventional cell's a lies along x and its b in the plane of x and y, and tensors are listed as xx, yy, zz, yz, xz and xy. The elastic dipole is minus the formation energy's slope in the strain, with the atoms' chemical potentials fixed. The relaxation volume is that energy's slope in the pressure, where 1 Å³ is 6.24 meV/GPa. It's the crystal's change of volume at a fixed number of sites. An atom's listed neighbours are only its nearest, and may leave out bonds that are over about a tenth longer. A charged defect's values depend on where its electrons go, and have the Fermi level tied to the valence band's top unless they name the conduction band. Where a strain splits either edge, dipoles and slopes take its mean, while the series takes the highest valence state and the lowest conduction one. Under biaxial strain the crystal is a film on the named plane with a free face, and under uniaxial stress a bar along the named direction with free sides, both by linear elasticity. Slopes are for the printed orientation under each equivalent plane or direction. The series takes at each sign the one that lowers the energy most, as if the defect could turn. Each charge is oriented and turned by itself, so the difference of two charges' printed slopes needn't be a level's. The values hold only for the printed form and its copies under the host's symmetry. Any form on an unlike site or along an unlike bond (basal instead of along c, or the reverse) wasn't strained, though it can lie close in energy and have slopes of the other sign.", "notes": [], "host_crystal": {"space_group": "P6_3mc", "a_b_c_Å": {"HSE06": [3.073, 3.073, 10.056], "DD-r²SCAN": [3.069, 3.069, 10.048], "r²SCAN": [3.078, 3.078, 10.077]}, "volume_per_atom_Å3": {"HSE06": 10.28, "DD-r²SCAN": 10.25, "r²SCAN": 10.33}, "bulk_modulus_GPa": {"HSE06": 232, "DD-r²SCAN": 235, "r²SCAN": 227}, "elastic_constants_in_HSE06_GPa": {"C11": 528, "C12": 115, "C13": 57, "C33": 577, "C44": 171, "C66": 207}, "band_gap_eV": {"HSE06": 3.15, "DD-r²SCAN": 3.51, "r²SCAN": 2.61}, "gap_under_pressure_meV_per_GPa": {"HSE06": 2.3, "DD-r²SCAN": 3.0, "r²SCAN": 2.3, "G₀W₀": 4.4}, "dipole_to_add_per_unit_charge_for_the_conduction_band_in_HSE06_eV": [-2.6, -2.6, 6.8, 0.0, 0.0, 0.0]}, "states": [{"charge": 1, "net_spin_μB": 0, "structure_in_HSE06": {"point_group_within_0.1_Å": "m", "in_words": "One F lies between the sites, with 2 Si at 1.74 to 1.76 Å and 1 O at 2.07 Å. One O lies between the sites, with 2 Si at 1.64 Å. A site of C, which in the perfect crystal has 4 neighbours at a mean 1.88 Å, is empty, with 4 Si at 2.04 to 2.24 Å from its middle. The host's other largest moves are Si by 0.37 Å and Si by 0.30 Å.", "nearest_atoms_Å": ["F 0.76 -0.44 -0.65", "O -0.68 0.39 0.59", "Si -0.20 1.94 0.81", "Si -1.78 -0.80 0.81", "Si 1.72 -0.99 0.69", "Si 0.01 -0.01 -2.18"]}, "Bader_charges_and_volumes_in_HSE06": "F -0.97 e and 9.2 Å³; O -1.70 e and 11.6 Å³; the perfect host's C -2.87 e and 16.3 Å³; the perfect host's Si +2.87 e and 4.3 Å³", "elastic_dipole_eV": {"HSE06": [18.6, 10.5, 12.3, 2.7, -4.7, -7.0], "DD-r²SCAN": [18.8, 10.3, 12.2, 2.8, -4.9, -7.3], "r²SCAN": [18.7, 10.4, 12.2, 2.7, -4.6, -7.1]}, "relaxation_volume_Å3": {"HSE06": 9.5, "DD-r²SCAN": 9.4, "r²SCAN": 9.7}, "relaxation_volume_with_the_Fermi_level_at_the_conduction_band_Å3": {"HSE06": 9.9, "DD-r²SCAN": 9.9, "r²SCAN": 10.1}, "slopes_of_the_formation_energy": {"meV_per_%_of_biaxial_strain": {"(0 0 1)": {"HSE06": -267, "DD-r²SCAN": -268, "r²SCAN": -270}}, "meV_per_%_of_strain_under_uniaxial_stress": {"[1 0 0], [0 1 0]": {"HSE06": -154, "DD-r²SCAN": -158, "r²SCAN": -157}, "[1 1 0]": {"HSE06": -8, "DD-r²SCAN": -5, "r²SCAN": -9}}}}, {"charge": 0, "net_spin_μB": 1, "structure_in_HSE06": {"point_group_within_0.04_Å": "m", "in_words": "One F lies between the sites, with 1 Si at 1.69 Å and 1 Si at 1.90 Å. One O lies between the sites, with 2 Si at 1.63 Å. A site of C, which in the perfect crystal has 4 neighbours at a mean 1.88 Å, is empty, with 2 Si at 2.04 Å and 2 Si at 2.21 to 2.29 Å from its middle. The host's other largest moves are Si by 0.41 Å and Si by 0.34 Å. The largest moments, in μB, are 0.20 on Si.", "nearest_atoms_Å": ["F 0.75 -0.43 -0.67", "O -0.68 0.39 0.60", "Si -0.18 1.93 0.82", "Si -1.76 -0.81 0.82", "Si 0.03 -0.02 -2.14", "Si 1.82 -1.05 0.77"]}, "Bader_charges_and_volumes_in_HSE06": "F -0.97 e and 9.3 Å³; O -1.70 e and 11.6 Å³", "elastic_dipole_eV": {"HSE06": [16.6, 10.4, 19.4, 2.0, -3.5, -5.3], "DD-r²SCAN": [16.9, 10.2, 21.0, 2.1, -3.7, -5.8], "r²SCAN": [16.6, 10.3, 19.6, 2.0, -3.5, -5.5]}, "relaxation_volume_Å3": {"HSE06": 10.7, "DD-r²SCAN": 10.9, "r²SCAN": 11.0}, "slopes_of_the_formation_energy": {"meV_per_%_of_biaxial_strain": {"(0 0 1)": {"HSE06": -232, "DD-r²SCAN": -233, "r²SCAN": -235}}, "meV_per_%_of_strain_under_uniaxial_stress": {"[1 0 0], [0 1 0]": {"HSE06": -129, "DD-r²SCAN": -133, "r²SCAN": -132}, "[1 1 0]": {"HSE06": -17, "DD-r²SCAN": -13, "r²SCAN": -18}}}}], "levels": [{"transition": "(+1/0)", "above_the_valence_band_eV": {"HSE06": 2.82, "DD-r²SCAN": 2.98, "r²SCAN": 2.33}, "growth_of_its_distance_from_the_valence_band_meV_per_GPa": {"HSE06": 7, "DD-r²SCAN": 10, "r²SCAN": 8}, "growth_of_its_distance_from_the_conduction_band_meV_per_GPa": {"HSE06": -5, "DD-r²SCAN": -7, "r²SCAN": -5}}], "agreement_of_the_methods": "Each of the defect's volumes and slopes has 3 methods. Of the 11 that aren't close to zero, they agree on every sign, and their range is a median 3% of the largest size. They agree on the order of the charges' volumes.", "series_in_HSE06": {"hydrostatic_pressure": {"volume_change_%": [-1.5, 0.0, 1.5], "pressure_GPa": [3.6, 0.0, -3.38], "band_gap_eV": [3.153, 3.146, 3.138], "charge_+1": {"change_in_formation_energy_meV": [210, 0, -204], "the_same_at_the_conduction_band_meV": [217, 0, -212], "mean_distance_from_F_to_its_2_nearest_Si_Å": [1.74, 1.748, 1.756], "mean_distance_from_O_to_its_2_nearest_Si_Å": [1.631, 1.635, 1.639]}, "charge_0": {"change_in_formation_energy_meV": [234, 0, -232], "mean_distance_from_F_to_its_1_nearest_Si_Å": [1.695, 1.688, 1.676], "mean_distance_from_O_to_its_2_nearest_Si_Å": [1.627, 1.63, 1.632]}, "(+1/0)_above_the_valence_band_eV": [2.841, 2.818, 2.79]}, "biaxial_strain_on_(0 0 1)": {"strain_%": [-2.0, -1.0, 0.0, 1.0, 2.0], "stress_GPa": [-13.7, -6.58, 0.0, 6.06, 11.62], "volume_change_per_unit_strain": 1.8, "band_gap_eV": [2.986, 3.073, 3.146, 3.145, 3.042], "rise_of_the_valence_top_beyond_its_mean_slope_meV": [13, 3, 0, 64, 161], "charge_+1": {"change_in_formation_energy_meV": [484, 259, 0, -212, -401], "the_same_at_the_conduction_band_meV": [324, 186, 0, -213, -505], "mean_distance_from_F_to_its_2_nearest_Si_Å": [1.743, 1.743, 1.748, 1.754, 1.762], "mean_distance_from_O_to_its_2_nearest_Si_Å": [1.649, 1.632, 1.635, 1.641, 1.649]}, "charge_0": {"change_in_formation_energy_meV": [415, 220, 0, -242, -501], "mean_distance_from_F_to_its_1_nearest_Si_Å": [1.649, 1.667, 1.688, 1.715, 1.746], "mean_distance_from_O_to_its_2_nearest_Si_Å": [1.618, 1.623, 1.63, 1.639, 1.649]}, "(+1/0)_above_the_valence_band_eV": [2.749, 2.779, 2.818, 2.788, 2.718]}, "uniaxial_stress_along_[1 0 0]_unless_another_is_named": {"strain_%": [-1.0, 0.0, 1.0], "stress_GPa": [-5.12, 0.0, 4.87], "volume_change_per_unit_strain": 0.71, "band_gap_eV": [3.04, 3.146, 3.069], "rise_of_the_valence_top_beyond_its_mean_slope_meV": [55, 0, 50], "charge_+1": {"direction": ["[1 1 0]", null, "[1 0 0]"], "change_in_formation_energy_meV": [61, 0, -110], "the_same_at_the_conduction_band_meV": [-45, 0, -187], "mean_distance_from_F_to_its_2_nearest_Si_Å": [1.746, 1.748, 1.751], "mean_distance_from_O_to_its_2_nearest_Si_Å": [1.628, 1.635, 1.635]}, "charge_0": {"direction": ["[1 1 0]", null, "[1 0 0]"], "change_in_formation_energy_meV": [12, 0, -135], "mean_distance_from_F_to_its_1_nearest_Si_Å": [1.683, 1.688, 1.7], "mean_distance_from_O_to_its_2_nearest_Si_Å": [1.622, 1.63, 1.631]}, "(+1/0)_above_the_valence_band_eV": [2.769, 2.818, 2.793]}}, "run_times": ["HSE06 relaxation and search for lower states of the perfect supercell, in the DFT code (400 atoms): 40 s on one H200.", "HSE06 relaxation and search for lower states, in the DFT code, 2 runs (401 atoms): 41 to 50 s each on one H200.", "HSE06 relaxations and searches for lower states under strain of the perfect supercell, in the DFT code, 2 runs (400 atoms): 72 to 78 s each on one H200.", "HSE06 relaxations and searches for lower states under strain of the perfect supercell, in the DFT code, 2 runs (400 atoms): 73 to 140 s each on one H100.", "HSE06 relaxations and searches for lower states under strain, in the DFT code, 2 runs (401 atoms): 299 to 340 s each on one H200.", "DD-r²SCAN relaxation and search for lower states of the perfect supercell, in the DFT code (400 atoms): 55 s on one H200.", "DD-r²SCAN relaxation and search for lower states, in the DFT code, 2 runs (401 atoms): 53 to 69 s each on one H200.", "r²SCAN relaxation and search for lower states of the perfect supercell, in the DFT code (400 atoms): 135 s on 16 vCPUs (AMD EPYC).", "r²SCAN relaxation and search for lower states, in the DFT code, 2 runs (401 atoms): 193 to 307 s each on 16 vCPUs (AMD EPYC)."]}